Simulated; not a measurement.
{"formula": "Zr2Cu3", "space_group": "P4/nmm", "property": "magnetic ground state among collinear orders", "method": {"name": "r²SCAN", "program": "dft", "known_error": "On metals with no moment on V to Ni or in an f shell in our tests, it told rightly whether a magnet has a net moment or is an antiferromagnet in 4 of 7, gave moments to 7 of 18 that have no magnetic order, and made weak magnets' moments several times too large. Its competing phases and elements may have used any of our builds. Put on one zero, their energies agreed within 0.13 meV per atom in nine of ten, but about one magnetic run in fifty ended in another state."}, "notes": ["The moments are spins alone, and a site's is that within a sphere whose radius is about 0.4 of its atom's shortest bond.", "A label such as Zr2 counts that element's sites, in the structure's order."], "caution": "Some of these results are doubtful; see the notes after them.", "structure": {"origin_choice": 2, "cell": {"a": 3.298, "c": 14.816}, "sites": [["Zr", "2c", 0.25, 0.25, 0.0687], ["Zr", "2c", 0.25, 0.25, 0.6431], ["Cu", "2c", 0.25, 0.25, 0.2555], ["Cu", "2c", 0.25, 0.25, 0.4599], ["Cu", "2c", 0.25, 0.25, 0.8261]], "relaxed_in": "r²SCAN", "starting_structure": "a guess, made by putting other elements into another crystal's structure, and relaxing or resizing it with learned potentials"}, "values": {"magnetic_order": "antiferromagnetic", "kind_of_order_is_decided_in_this_method": false, "net_moment_μB_per_formula_unit": 0.0, "site_moments_μB": {"Zr2": [0.2, -0.2]}, "list_of_orders": [{"order": "the ground state's order (spins opposed in all of the Zr2–Zr2 pairs at 4.84 Å and all at 10.83 Å)", "energy_meV_per_magnetic_atom": -3.7}, {"order": "spins opposed in all of the Zr2–Zr2 pairs at 4.84 Å and none at 10.83 Å", "energy_meV_per_magnetic_atom": -3.7}, {"order": "spins opposed in none of the Zr2–Zr2 pairs at 4.84 Å and all at 10.83 Å", "energy_meV_per_magnetic_atom": -0.2}, {"order": "parallel spins", "energy_meV_per_magnetic_atom": 0}]}, "ground_state": {"method": "r²SCAN", "program": "dft", "energy_above_hull_meV_per_atom": 59}, "notes_on_the_results": {"notes": ["By their coarse meshes of k-points, the list's energies can be several meV off.", "Learned potentials relaxed some other structures of this formula and put them higher, and DFT didn't calculate them, so one may still be lower.", "The magnetic order is undecided, since the lowest states are too close to rank with confidence. One of them has a net moment of 0.3 μB per formula unit, and the values are for another. Spins are parallel out to 4.66 Å, and opposed in all of the Zr2–Zr2 pairs at 4.84 Å and in none at 6.60 Å. The spins form alternating (001) layers, 4.2 to 10.6 Å apart. DFT often gives a metal weak moments that the real one lacks, so this one's may not be real.", "This is the lowest state found from eight collinear starts. The list's distances and energies, per magnetic atom, are from rougher runs with fewer k-points, on the structure relaxed from parallel spins. With the full k-points, and relaxed only where that promised a gain, this state lies 3.2 meV per magnetic atom below parallel spins. Relaxing this order promised next to no gain, so its structure is the one to which the parallel start relaxed. The list leaves out the state without moments, which lies at +10.2. The atoms that count as magnetic here are half of the Zr."]}}